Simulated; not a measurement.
{"formula": "Mn2CrSe4", "space_group": "P1", "property": "altermagnetism and spin splitting", "method": {"name": "r²SCAN", "program": "dft", "known_error": "Its classing of a given order agreed with a second analysis for all 137 antiferromagnets in our tests, so it is as sure as the calculated order and structure."}, "notes": ["These values belong to the calculated collinear order, which may well not be the real one, and another order would have others.", "The remaining notes are on the crystal's structure and ground state.", "r²SCAN can give a metal moments that are too large, or that the real one lacks, and can choose the wrong order."], "caution": "The crystal's structure or ground state is in some doubt; see the notes after the results.", "values": {"is_altermagnet": false, "largest_spin_moment_within_a_sphere_μB": 3.81}, "structure": {"cell": {"a": 6.914, "b": 6.943, "c": 6.862, "alpha": 92.34, "beta": 94.22, "gamma": 92.73}, "sites": [["Cr", "1a", 0, 0, 0], ["Cr", "1a", 0.3521, 0.7991, 0.8608], ["Mn", "1a", 0.1043, 0.3873, 0.8083], ["Mn", "1a", 0.1443, 0.6514, 0.2094], ["Mn", "1a", 0.7376, 0.5947, 0.9522], ["Mn", "1a", 0.9524, 0.7436, 0.601], ["Se", "1a", 0.166, 0.0466, 0.6908], ["Se", "1a", 0.2643, 0.5736, 0.5597], ["Se", "1a", 0.32, -0.0323, 0.1781], ["Se", "1a", 0.3958, 0.4825, 0.029], ["Se", "1a", 0.692, 0.9039, 0.7832], ["Se", "1a", 0.7823, 0.4253, 0.6416], ["Se", "1a", 0.8316, 0.8129, 0.251], ["Se", "1a", 0.9312, 0.3457, 0.1161]], "relaxed_in": "r²SCAN", "starting_structure": "a guess, made by putting other elements into a known structure and scaling its cell"}, "ground_state": {"method": "r²SCAN", "program": "dft", "energy_above_hull_meV_per_atom": 136, "magnetic_order": "antiferromagnetic"}, "notes_on_the_results": {"notes": ["In the calculated order, spins are opposed in all of the Cr1–Mn2 pairs at 3.04 Å and in none of the Cr1–Cr2 pairs at 3.06 Å. An element's sites are numbered as they come in the structure. The real crystal's pattern can be another.", "It isn't an altermagnet, since a translation takes one spin's atoms to the other's, which makes the two spins' bands the same at every k-point. None of the orders that were searched is one.", "The remaining notes are on the crystal's structure and ground state.", "The crystal's relaxation moved far from the starting structure.", "Another structure of this formula, one built by analogy with a form of Mn₂CrO₄, in space group Imma, lies 116 meV per atom below the crystal.", "The ground state's bands, in r²SCAN, touch or overlap only slightly, and that functional can close a real gap."]}}